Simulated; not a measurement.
{"material": "amorphous Si₅₁Al₃₄Y₁₅ oxide", "family": "silicate, aluminate and oxynitride glasses", "design": {"Al": 34, "Mg": 0, "Sr": 0, "La": 0, "Y": 15, "Sc": 0, "Ta": 0, "Ti": 0, "nitrogen": 0}, "nominal_atomic_percent": {"Si": 18.51, "Al": 12.34, "Y": 5.45, "O": 63.7}, "method": "One small cell of this glass, which a learned potential quenched from the melt. r²SCAN in the DFT code relaxed the atoms without spin, in a cell whose volume the potential had set, and HSE06 was run on the result. A gap lies between a cell's highest filled and lowest empty levels at Γ, so tail and defect states count. The formation energy is from the elements' crystals and O₂ and N₂ molecules, with no correction. The quench is many orders of magnitude faster than any real melt's, and the glass has no hydrogen or pores, so a deposited film may be denser or lighter. This composition may crystallise or unmix when it is really melted.", "check_against_measurements": "None of these values has been checked against measurements.", "atoms_in_the_cell": {"Al": 9, "O": 49, "Si": 14, "Y": 5}, "shows_crystalline_order": false, "formation_energy_ev_per_atom": -3.161, "r2scan_gap_ev": 4.54, "hse06_gap_ev": 5.641, "relaxation": {"converged": true, "steps": 11, "energy_change_ev": -0.154, "largest_force_left_ev_per_angstrom": 0.021}, "structure_from_the_learned_potential": {"cubic_cell_side_angstrom": 10.217, "positions_angstrom": {"Al": [[3.056, 4.759, 4.303], [8.99, 5.222, 2.615], [9.069, 9.682, 2.406], [7.092, 9.079, 0.487], [3.779, 1.693, 7.266], [8.425, 2.192, 1.261], [9.07, 9.939, 8.575], [5.376, 1.096, 1.403], [1.818, 9.608, 2.315]], "O": [[4.141, 2.259, 0.953], [1.488, 9.64, 4.118], [0.227, 0.623, 8.08], [5.233, 0.777, 3.119], [8.964, 1.195, 2.614], [6.694, 2.222, 4.855], [1.471, 4.635, 5.087], [9.301, 2.591, 10.044], [8.376, 10.054, 10.141], [4.473, 3.184, 7.88], [7.401, 9.127, 2.181], [6.228, 9.894, 5.327], [6.744, 1.989, 0.78], [7.014, 7.363, 10.208], [0.659, 7.041, 4.375], [0.438, 4.834, 9.469], [5.313, 7.21, 1.952], [0.088, 1.681, 5.464], [3.087, 3.204, 3.373], [4.139, 4.64, 5.655], [9.987, 3.193, 7.54], [7.875, 0.114, 7.339], [8.446, 3.618, 2.316], [5.459, 9.847, 0.207], [0.232, 5.575, 1.781], [9.108, 8.968, 4.099], [4.231, 1.318, 5.562], [9.192, 5.003, 4.41], [3.866, 8.018, 9.303], [5.881, 8.81, 7.966], [5.976, 5.016, 0.593], [0.5, 8.733, 6.298], [8.111, 4.553, 8.808], [3.168, 8.572, 2.19], [3.253, 5.996, 3.139], [1.585, 7.46, 8.302], [2.112, 1.965, 6.865], [4.014, 0.382, 8.343], [2.157, 1.168, 2.281], [7.619, 6.3, 2.403], [5.892, 5.233, 7.673], [7.381, 7.816, 6.193], [4.738, 7.857, 4.302], [0.31, 9.173, 1.673], [9.263, 8.117, 8.358], [10.014, 6.186, 6.696], [3.375, 5.64, 8.051], [2.41, 6.13, 0.239], [1.904, 3.633, 1.06]], "Si": [[6.463, 6.378, 1.218], [2.835, 6.792, 9.047], [2.848, 2.603, 1.839], [0.262, 5.674, 5.175], [1.245, 5.071, 0.656], [3.982, 7.413, 2.946], [6.862, 9.28, 6.71], [4.708, 9.34, 9.005], [0.273, 7.603, 7.428], [4.436, 4.737, 7.212], [9.526, 3.775, 8.997], [0.355, 8.611, 4.688], [0.49, 1.816, 7.067], [5.604, 1.076, 4.662]], "Y": [[6.827, 7.979, 3.954], [8.667, 2.638, 4.306], [6.173, 3.514, 9.429], [2.163, 1.522, 4.596], [7.51, 6.574, 8.093]]}}, "structure_relaxed_by_dft": {"cubic_cell_side_angstrom": 10.217, "positions_angstrom": {"Al": [[3.052, 4.705, 4.34], [9.024, 5.24, 2.628], [9.061, 9.703, 2.448], [7.09, 9.13, 0.5], [3.811, 1.696, 7.327], [8.356, 2.222, 1.257], [9.079, 9.975, 8.559], [5.304, 1.111, 1.435], [1.767, 9.524, 2.28]], "O": [[4.016, 2.18, 0.987], [1.516, 9.544, 4.093], [0.254, 0.684, 8.14], [5.159, 0.807, 3.163], [8.97, 1.223, 2.572], [6.733, 2.233, 4.848], [1.483, 4.691, 5.131], [8.872, 2.744, 9.875], [8.315, 10.125, 10.083], [4.581, 3.155, 7.93], [7.374, 9.192, 2.2], [6.238, 9.908, 5.309], [6.665, 2.0, 0.837], [7.032, 7.414, 0.02], [0.567, 7.052, 4.346], [0.477, 4.745, 9.506], [5.317, 7.128, 1.954], [0.161, 1.636, 5.466], [3.021, 3.121, 3.44], [4.164, 4.565, 5.676], [10.02, 3.199, 7.496], [7.945, 0.16, 7.26], [8.497, 3.634, 2.314], [5.422, 9.822, 0.238], [0.244, 5.631, 1.776], [9.097, 9.055, 4.138], [4.294, 1.335, 5.63], [9.2, 4.981, 4.429], [3.932, 7.933, 9.257], [5.967, 8.868, 7.991], [6.174, 4.991, 0.535], [0.514, 8.745, 6.305], [8.214, 4.75, 8.574], [3.112, 8.478, 2.121], [3.256, 5.939, 3.166], [1.583, 7.464, 8.339], [2.158, 1.976, 6.885], [3.997, 0.337, 8.361], [2.061, 1.104, 2.322], [7.654, 6.328, 2.417], [5.87, 5.28, 7.69], [7.373, 7.853, 6.17], [4.695, 7.88, 4.251], [0.243, 9.139, 1.654], [9.265, 8.156, 8.354], [10.038, 6.225, 6.702], [3.33, 5.574, 8.027], [2.439, 6.076, 0.237], [1.811, 3.597, 1.159]], "Si": [[6.521, 6.371, 1.212], [2.841, 6.738, 9.033], [2.757, 2.536, 1.902], [0.255, 5.694, 5.185], [1.253, 5.052, 0.69], [3.962, 7.362, 2.913], [6.908, 9.33, 6.678], [4.732, 9.311, 9.011], [0.28, 7.625, 7.446], [4.447, 4.692, 7.235], [9.516, 3.856, 8.892], [0.328, 8.616, 4.703], [0.541, 1.818, 7.064], [5.625, 1.105, 4.678]], "Y": [[6.775, 7.97, 3.942], [8.715, 2.62, 4.298], [6.454, 3.518, 9.348], [2.244, 1.354, 4.631], [7.423, 6.697, 8.088]]}}, "run_times": ["a learned potential's quench at 7 K/ps in LAMMPS, 4 melts to a run, 4 runs (397 to 402 atoms): 3,735 to 4,074 s each on 4 vCPUs (AMD EPYC).", "a learned potential's quench of 6 small cells in LAMMPS (80 atoms): 255 s on 4 vCPUs (AMD EPYC).", "r²SCAN relaxation, 6 runs (77 to 80 atoms): 42 to 76 s each on 16 vCPUs (AMD EPYC, Intel Xeon).", "r²SCAN single point, 6 runs (77 to 80 atoms): 9 to 19 s each on 16 vCPUs (AMD EPYC, Intel Xeon).", "HSE06 single point, 6 runs (77 to 80 atoms): 11 to 30 s each on 16 vCPUs (AMD EPYC, Intel Xeon)."]}